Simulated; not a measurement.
{"material": "Immm Sr₂PdO₃(001) on R-3m Ba₂NF(0001)", "family": "junctions of semiconductors and insulators", "design": {"substrate": "Ba2NF", "film": "Sr2PdO3", "fit": 1}, "method": "One abrupt interface between two stoichiometric slabs in vacuum, at 0 K, with the film strained to the substrate. Indices are on the axes of each space group's standard setting. Each crystal was relaxed beforehand in r²SCAN+rVV10 in VASP. The learned potential PET-MAD ranked its faces and endings, and with D3 chose the arrangement, and but for magnetic metals and some other magnets set the film's thinning and inner displacements and each slab's far face, which DFT holds as they are. r²SCAN+rVV10 in our DFT code (PAW, 480 eV, dipole correction) relaxed up to 6 Å on each side of the interface, and the same atoms of each slab alone, for up to three pairs of endings. The values are those of the pair with the highest work of separation less the cost of its two cuts, which is the potential's less what the bare slabs gain in DFT. Band edges are those of the unstrained bulk crystals in HSE06, plus any spin–orbit shift from r²SCAN in VASP, lined up by the atoms' potentials in each slab's middle, and followed to the interface along any field there.", "check_against_measurements": {"summary": "The valence offsets were compared with published measurements on 103 pairs, whatever face was measured, and the conduction offsets on 40, many of them derived from measured gaps. They were 0.91 and 0.93 eV off (root mean square). Half of the valence offsets were within 0.38 eV, but 19 missed by over 1 eV, and the worst by 3.9 eV. Sorted afterwards, those with a face that is said to be made neutral by a partly filled plane, or with a warning of a field, did no better than predicting no change, and those with a gap of over 6 eV were about 1.2 eV off. The work and the dipole are unchecked. About a fifth of the library was added after this comparison: most of its magnets, ordered alloys and semimetals, every crystal of over 24 atoms, and those with Pr, Nd or a noble gas.", "properties": {"valence offset": {"bar": "missed, with a mean error in a change of 0.92 eV, against a bar of 0.35 and 1.76 for predicting no change", "least_change_taken_as_resolved": "0.95 eV"}, "conduction offset": {"bar": "missed, with a mean error in a change of 0.70 eV, against a bar of 0.35 and 1.42 for predicting no change", "least_change_taken_as_resolved": "0.95 eV"}}}, "known_limit": "Our DFT code often warns that a k-mesh, which is shifted off Γ, lacks the crystal's symmetry. For 107 bulk crystals with that warning, the HSE06 gaps were within 0.1 eV of VASP's. Its effect on the slabs is untested.", "warnings": ["Nothing tests how far the two crystals would react in time, or whether this interface could be grown. Other faces, endings or oxygen contents can give very different values."], "caution": "Some of these results are doubtful; see the notes after them.", "substrate": {"formula": "Ba2NF", "space_group": "R-3m", "lattice_lengths_A": [3.977, 3.977, 19.709], "face": "(0001)", "cells_in_the_ending": 2, "outer_planes_before_relaxing": "F, Ba₂ at 1.8 Å", "on_the_relaxed_bare_face": "each element's outermost atom lies at a depth of 0.0 Å for F, 1.2 Å for Ba and 2.7 Å for N", "hse06_gap_eV": 1.84, "r2scan_rvv10_gap_without_spin_orbit_coupling_eV": 1.1, "spin_orbit_coupling_included": true, "bare_ionisation_energy_eV": 3.39, "bare_electron_affinity_eV": 1.55}, "film": {"formula": "Sr2PdO3", "space_group": "Immm", "lattice_lengths_A": [3.518, 3.992, 12.779], "face": "(001)", "cells_in_the_ending": 1, "outer_planes_before_relaxing": "SrO, PdO at 2.0 Å", "on_the_relaxed_bare_face": "each element's outermost atom lies at a depth of 0.0 Å for O, 0.2 Å for Sr and 2.0 Å for Pd", "note": "The lattice lengths are the unstrained crystal's, and the bare levels the strained film's.", "hse06_gap_eV": 2.03, "r2scan_rvv10_gap_without_spin_orbit_coupling_eV": 0.57, "spin_orbit_coupling_included": true, "bare_ionisation_energy_eV": 3.81, "bare_electron_affinity_eV": 1.78}, "fit": "2 cells of Sr₂PdO₃(001) on 2 of Ba₂NF(0001), with [010] along [11-20], in 27.4 Å² and 80 atoms; the film is strained by −0.4% and −2.1% in the plane and +0.8% along its normal", "values": {"valence_offset_eV": -1.03, "conduction_offset_eV": -0.84, "work_of_separation_J_per_m2": 0.66, "shortest_distance_across_A": 2.4, "interface_dipole_eV": -0.61, "alignment": "staggered (type II), with the lower conduction edge in Sr₂PdO₃ and the higher valence edge in Ba₂NF"}, "standard_errors": {"valence_offset_eV": 0.2, "conduction_offset_eV": 0.2, "interface_dipole_eV": 0.2}, "definitions": {"valence_offset_eV": "The film's valence edge less the substrate's.", "conduction_offset_eV": "The film's conduction edge less the substrate's.", "work_of_separation_J_per_m2": "The energy to part the interface into two relaxed slabs, with the film still strained.", "shortest_distance_across_A": "The shortest distance between an atom of the substrate and one of the film.", "interface_dipole_eV": "How far joining raises the film's levels against the substrate's, from where a common vacuum level puts them.", "standard_errors": "Rough allowances for tied endings, a field in a slab, charge in r²SCAN's bands or a semimetal's gap on the k-mesh. They aren't statistical, and leave out the method's own error."}, "search": ["the learned potential PET-MAD, with D3's dispersion, relaxed 32 placings, and has a work of separation of 0.73 J/m² for this one", "Ba₂NF(0001) is made neutral by a partly filled outer plane, and ends, before relaxing and in 2 cells of its face, in F, Ba₂ at 1.8 Å", "Sr₂PdO₃ ends, before relaxing and in one cell of its face, in SrO, PdO at 2.0 Å"], "other_endings": [], "bonding": "shortest distance across 2.40 Å (Sr–F, the film's atom first); contacts within 1.17 times their covalent radii and 0.7 Å of both atoms' shortest: Sr–F 3.7 per nm² at 2.40 Å, Sr–Ba 3.7 per nm² at 4.03 Å", "structure": {"cell_A": [[-1.988, 3.444, 0.0], [-5.965, -3.444, 0.0], [0.0, 0.0, 64.8]], "symbols": "F Ba Ba N N Ba Ba F F Ba Ba N N Ba Ba F F Ba Ba N N Ba Ba F F Ba Ba N N Ba Ba F O Sr Pd O Sr O O Sr Pd O Sr O O Sr Pd O Sr O O Sr Pd O Sr O O Sr Pd O Sr O O Sr Pd O Sr O O Sr Pd O Sr O O Sr Pd O Sr O", "substrate_atoms": 32, "positions_from_the_learned_potential_A": [[-2.01, -1.15, 6.86], [-5.93, 1.16, 8.21], [-2.05, 1.11, 8.12], [-3.99, -0.0, 9.6], [-0.01, 0.01, 9.84], [-5.99, -1.16, 11.22], [-1.96, -1.13, 11.18], [-1.99, 1.15, 13.08], [-5.97, 1.15, 13.08], [-3.98, -0.0, 14.86], [-1.99, 3.44, 14.86], [-3.98, 2.3, 16.37], [-5.97, -1.15, 16.37], [-5.97, 1.15, 17.87], [-1.99, 1.15, 17.87], [-1.99, 3.44, 19.65], [-3.98, -0.0, 19.65], [-3.98, 2.3, 21.43], [-5.97, -1.15, 21.43], [-1.99, 1.15, 22.94], [-5.97, 1.15, 22.94], [-3.98, 0.0, 24.44], [-7.95, 0.0, 24.44], [-5.97, -1.15, 26.22], [-3.98, 2.3, 26.22], [-2.0, 1.1, 28.15], [-5.93, 1.13, 28.08], [-7.93, -0.01, 29.69], [-3.99, -0.01, 29.49], [-3.95, 2.28, 31.21], [-5.95, -1.2, 31.08], [-1.94, 1.14, 32.37], [-4.71, -0.46, 57.94], [-7.2, 0.4, 57.82], [-4.71, -0.45, 55.9], [-5.72, 1.26, 55.99], [-4.22, 2.12, 54.02], [-4.71, -0.46, 53.85], [-4.22, 2.13, 51.55], [-4.71, -0.46, 51.39], [-4.22, 2.13, 49.49], [-3.22, 0.4, 49.49], [-4.71, -0.46, 47.59], [-4.22, 2.12, 47.43], [-4.71, -0.46, 45.11], [-7.2, 0.4, 44.95], [-4.71, -0.46, 43.05], [-5.71, 1.27, 43.05], [-4.22, 2.12, 41.15], [-4.71, -0.46, 40.99], [-4.23, 2.12, 38.66], [-4.7, -0.45, 38.53], [-4.27, 2.1, 36.61], [-3.14, 0.45, 36.61], [-4.7, -0.44, 34.81], [-7.19, 0.41, 34.54], [-1.73, 1.27, 57.94], [-4.22, 2.12, 57.82], [-1.72, 1.27, 55.9], [-2.74, 2.98, 55.99], [-7.2, 0.4, 54.02], [-1.73, 1.26, 53.85], [-7.2, 0.4, 51.55], [-1.73, 1.26, 51.39], [-7.2, 0.4, 49.49], [-6.21, -1.32, 49.49], [-1.73, 1.26, 47.59], [-7.2, 0.4, 47.43], [-1.73, 1.26, 45.11], [-4.22, 2.13, 44.95], [-1.73, 1.27, 43.05], [-2.73, 2.99, 43.05], [-7.2, 0.4, 41.15], [-1.73, 1.26, 40.99], [-7.22, 0.39, 38.66], [-1.72, 1.27, 38.52], [-7.23, 0.38, 36.6], [-6.11, -1.26, 36.63], [-1.72, 1.27, 34.74], [-4.27, 2.1, 34.54]], "relaxed_positions_A": [[-2.01, -1.15, 6.86], [-5.93, 1.16, 8.21], [-2.05, 1.11, 8.12], [-3.99, -0.0, 9.6], [-0.01, 0.01, 9.84], [-5.99, -1.16, 11.22], [-1.96, -1.13, 11.18], [-1.99, 1.15, 13.08], [-5.97, 1.15, 13.08], [-3.98, 0.0, 14.86], [-1.99, 3.44, 14.86], [-3.98, 2.3, 16.37], [-5.97, -1.15, 16.37], [-5.97, 1.15, 17.87], [-1.99, 1.15, 17.87], [-1.99, 3.44, 19.65], [-3.98, 0.0, 19.65], [-3.98, 2.3, 21.43], [-5.97, -1.15, 21.43], [-1.99, 1.15, 22.94], [-5.97, 1.15, 22.94], [-3.98, 0.0, 24.44], [-7.95, 0.0, 24.44], [-5.97, -1.15, 26.22], [-3.98, 2.3, 26.22], [-2.01, 1.11, 28.07], [-5.95, 1.13, 28.01], [-7.95, -0.02, 29.64], [-3.99, -0.01, 29.43], [-3.98, 2.27, 31.15], [-5.98, -1.19, 31.0], [-1.96, 1.14, 32.3], [-4.7, -0.45, 57.89], [-7.2, 0.41, 57.77], [-4.7, -0.45, 55.85], [-5.72, 1.26, 55.94], [-4.21, 2.13, 53.98], [-4.71, -0.45, 53.8], [-4.21, 2.13, 51.5], [-4.71, -0.45, 51.34], [-4.21, 2.13, 49.44], [-3.22, 0.41, 49.44], [-4.71, -0.45, 47.54], [-4.21, 2.13, 47.38], [-4.71, -0.45, 45.06], [-7.19, 0.41, 44.9], [-4.71, -0.45, 43.0], [-5.7, 1.27, 43.0], [-4.21, 2.13, 41.1], [-4.71, -0.45, 40.94], [-4.22, 2.13, 38.63], [-4.69, -0.44, 38.48], [-4.26, 2.11, 36.57], [-3.13, 0.46, 36.56], [-4.68, -0.43, 34.74], [-7.18, 0.42, 34.5], [-1.72, 1.27, 57.89], [-4.21, 2.13, 57.77], [-1.72, 1.28, 55.85], [-2.74, 2.99, 55.94], [-7.2, 0.41, 53.98], [-1.72, 1.27, 53.8], [-7.19, 0.41, 51.5], [-1.72, 1.27, 51.34], [-7.19, 0.41, 49.44], [-6.2, -1.31, 49.44], [-1.72, 1.27, 47.54], [-7.19, 0.41, 47.38], [-1.72, 1.27, 45.06], [-4.21, 2.13, 44.9], [-1.72, 1.27, 43.0], [-2.72, 3.0, 43.0], [-7.19, 0.41, 41.1], [-1.72, 1.27, 40.94], [-7.21, 0.4, 38.63], [-1.7, 1.28, 38.47], [-7.23, 0.39, 36.56], [-6.08, -1.25, 36.58], [-1.71, 1.28, 34.68], [-4.26, 2.1, 34.5]], "largest_force_eV_per_A": 0.076}, "notes_on_the_results": {"warnings": ["Ba₂NF's bare levels, and so the dipole, are those of its partly filled plane, and may be far from a real surface's. So may the line-up, where the crystals hardly bond.", "In r²SCAN's narrower gaps the two crystals' bands overlap, so charge that passes between them may make the offsets too small."]}, "run_times": ["structure search with the learned potential PET-MAD and D3 (80 atoms): 198 s on 16 vCPUs (AMD EPYC).", "r²SCAN+rVV10 potentials and edges of a bulk crystal in our DFT code, 2 runs (4 to 6 atoms): 5 s each on 16 vCPUs (AMD EPYC).", "HSE06 band edges of a bulk crystal in our DFT code, 2 runs (4 to 6 atoms): 5 to 12 s each on 16 vCPUs (AMD EPYC).", "r²SCAN+rVV10 relaxation of a slab in our DFT code, 3 runs (32 to 80 atoms): 30 to 155 s each on 16 vCPUs (AMD EPYC, Intel Xeon).", "r²SCAN+rVV10 single point of a slab in our DFT code, 3 runs (32 to 80 atoms): 28 to 128 s each on 16 vCPUs (AMD EPYC, Intel Xeon)."]}